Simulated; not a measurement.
{"formula": "AgGaS2", "space_group": "Pna2_1", "property": "infrared spectrum", "method": {"name": "r²SCAN, from the harmonic vibrations at Γ and the Born charges", "program": "dft", "known_error": "In our tests of r²SCAN on 200 measured infrared and Raman lines of 41 crystals, half of the frequencies were within 1.6% and nine in ten within 7%, soft ones worst, but no intensity was compared with a measurement."}, "notes": ["By symmetry, the optical modes are 12A2, seen in Raman spectra alone; and 11A1 + 11B1 + 11B2, seen in both Raman and infrared spectra.", "Only a few kinds of bond are examined in naming a mode's motion, so it may also stretch others.", "The lines are at their harmonic, transverse frequencies. Stability away from Γ wasn't calculated. Intensities are areas, averaged over directions and for a mole of the formula as it's written. A relative one has the largest as 100, and is null where symmetry forbids the line. Brackets give the direction of the field that is absorbed. Only the main shares of the kinetic energy are given.", "The remaining notes are on the crystal's structure and ground state.", "r²SCAN puts Cu's and Ag's filled d levels too high, so such a compound's gap is typically 0.6 to 1.1 eV too narrow, and can close."], "caution": "Some of these results are doubtful; see the notes after them.", "structure": {"cell": {"a": 6.631, "b": 8.043, "c": 6.478}, "sites": [["Ag", "4a", 0.0856, 0.1263, 0], ["Ga", "4a", 0.0689, 0.6261, 0.008], ["S", "4a", 0.0589, 0.6083, 0.6545], ["S", "4a", 0.1001, 0.1404, 0.6097]], "relaxed_in": "r²SCAN", "starting_structure": "a guess, made by putting other elements into another crystal's structure, and relaxing or resizing it with learned potentials"}, "values": {"infrared_active_lines": 33, "strongest_line_cm-1": 355, "its_intensity_km_per_mol": 186, "total_intensity_km_per_mol": 1075, "highest_polar_longitudinal_frequency_cm-1": 392, "lines": [{"frequency_cm-1": 36, "symmetry": "A2", "relative_intensity": null, "raman_active": true, "kinetic_energy": "Ag 84%"}, {"frequency_cm-1": 38, "symmetry": "A1 (∥ c)", "relative_intensity": 0, "raman_active": true, "kinetic_energy": "Ag 80%"}, {"frequency_cm-1": 38, "symmetry": "B1 (∥ a)", "relative_intensity": 0, "raman_active": true, "kinetic_energy": "Ag 77%"}, {"frequency_cm-1": 43, "symmetry": "A1 (∥ c)", "relative_intensity": 0, "raman_active": true, "kinetic_energy": "Ag 87%"}, {"frequency_cm-1": 48, "symmetry": "B2 (∥ b)", "relative_intensity": 0, "raman_active": true, "kinetic_energy": "Ag 85%"}, {"frequency_cm-1": 56, "symmetry": "A2", "relative_intensity": null, "raman_active": true, "kinetic_energy": "Ag 76%"}, {"frequency_cm-1": 61, "symmetry": "B1 (∥ a)", "relative_intensity": 0, "raman_active": true, "kinetic_energy": "Ag 80%"}, {"frequency_cm-1": 61, "symmetry": "A2", "relative_intensity": null, "raman_active": true, "kinetic_energy": "Ag 89%"}, {"frequency_cm-1": 63, "symmetry": "B2 (∥ b)", "relative_intensity": 0, "raman_active": true, "kinetic_energy": "Ag 89%"}, {"frequency_cm-1": 76, "symmetry": "B1 (∥ a)", "relative_intensity": 0, "raman_active": true, "kinetic_energy": "Ag 47%, Ga 41%"}, {"frequency_cm-1": 86, "symmetry": "A1 (∥ c)", "relative_intensity": 0, "raman_active": true, "kinetic_energy": "Ga 63%, Ag 19%, S 18%"}, {"frequency_cm-1": 92, "symmetry": "B2 (∥ b)", "relative_intensity": 1, "raman_active": true, "kinetic_energy": "Ag 48%, Ga 39%"}, {"frequency_cm-1": 100, "symmetry": "A2", "relative_intensity": null, "raman_active": true, "kinetic_energy": "Ga 75%, S 21%"}, {"frequency_cm-1": 100, "symmetry": "A1 (∥ c)", "relative_intensity": 0, "raman_active": true, "kinetic_energy": "Ga 53%, Ag 31%, S 16%"}, {"frequency_cm-1": 128, "symmetry": "B1 (∥ a)", "relative_intensity": 1, "raman_active": true, "kinetic_energy": "Ga 54%, S 23%, Ag 23%"}, {"frequency_cm-1": 130, "symmetry": "A2", "relative_intensity": null, "raman_active": true, "kinetic_energy": "Ga 50%, Ag 27%, S 23%"}, {"frequency_cm-1": 153, "symmetry": "B2 (∥ b)", "relative_intensity": 5, "raman_active": true, "kinetic_energy": "Ga 66%, S 22%"}, {"frequency_cm-1": 158, "symmetry": "A1 (∥ c)", "relative_intensity": 1, "raman_active": true, "kinetic_energy": "Ga 61%, S 22%, Ag 17%"}, {"frequency_cm-1": 172, "symmetry": "B2 (∥ b)", "relative_intensity": 1, "raman_active": true, "kinetic_energy": "Ga 68%, S 22%"}, {"frequency_cm-1": 173, "symmetry": "B1 (∥ a)", "relative_intensity": 0, "raman_active": true, "kinetic_energy": "Ga 61%, S 25%"}, {"frequency_cm-1": 175, "symmetry": "A2", "relative_intensity": null, "raman_active": true, "kinetic_energy": "Ga 73%, S 25%"}, {"frequency_cm-1": 201, "symmetry": "A1 (∥ c)", "relative_intensity": 0, "raman_active": true, "kinetic_energy": "S 87%"}, {"frequency_cm-1": 202, "symmetry": "B1 (∥ a)", "relative_intensity": 44, "raman_active": true, "kinetic_energy": "S 81%"}, {"frequency_cm-1": 209, "symmetry": "A2", "relative_intensity": null, "raman_active": true, "kinetic_energy": "S 88%"}, {"frequency_cm-1": 220, "symmetry": "A1 (∥ c)", "relative_intensity": 50, "raman_active": true, "kinetic_energy": "S 84%"}, {"frequency_cm-1": 228, "symmetry": "B1 (∥ a)", "relative_intensity": 15, "raman_active": true, "kinetic_energy": "S 91%"}, {"frequency_cm-1": 228, "symmetry": "B2 (∥ b)", "relative_intensity": 1, "raman_active": true, "kinetic_energy": "S 91%"}, {"frequency_cm-1": 234, "symmetry": "B2 (∥ b)", "relative_intensity": 13, "raman_active": true, "kinetic_energy": "S 89%"}, {"frequency_cm-1": 237, "symmetry": "A2", "relative_intensity": null, "raman_active": true, "kinetic_energy": "S 91%"}, {"frequency_cm-1": 281, "symmetry": "A2", "relative_intensity": null, "raman_active": true, "kinetic_energy": "S 84%", "motion": "stretches Ga–S"}, {"frequency_cm-1": 284, "symmetry": "A1 (∥ c)", "relative_intensity": 2, "raman_active": true, "kinetic_energy": "S 99%"}, {"frequency_cm-1": 297, "symmetry": "B1 (∥ a)", "relative_intensity": 23, "raman_active": true, "kinetic_energy": "S 79%, Ga 21%", "motion": "stretches Ga–S"}, {"frequency_cm-1": 306, "symmetry": "A1 (∥ c)", "relative_intensity": 83, "raman_active": true, "kinetic_energy": "S 63%, Ga 36%", "motion": "stretches Ga–S"}, {"frequency_cm-1": 318, "symmetry": "B2 (∥ b)", "relative_intensity": 74, "raman_active": true, "kinetic_energy": "S 65%, Ga 35%", "motion": "stretches Ga–S"}, {"frequency_cm-1": 324, "symmetry": "B2 (∥ b)", "relative_intensity": 38, "raman_active": true, "kinetic_energy": "S 73%, Ga 27%", "motion": "stretches Ga–S"}, {"frequency_cm-1": 332, "symmetry": "A2", "relative_intensity": null, "raman_active": true, "kinetic_energy": "S 70%, Ga 29%", "motion": "stretches Ga–S"}, {"frequency_cm-1": 335, "symmetry": "B1 (∥ a)", "relative_intensity": 0, "raman_active": true, "kinetic_energy": "S 73%, Ga 27%", "motion": "stretches Ga–S"}, {"frequency_cm-1": 348, "symmetry": "A1 (∥ c)", "relative_intensity": 10, "raman_active": true, "kinetic_energy": "S 80%, Ga 20%", "motion": "stretches Ga–S"}, {"frequency_cm-1": 355, "symmetry": "B1 (∥ a)", "relative_intensity": 100, "raman_active": true, "kinetic_energy": "S 82%, Ga 18%", "motion": "stretches Ga–S"}, {"frequency_cm-1": 358, "symmetry": "B2 (∥ b)", "relative_intensity": 48, "raman_active": true, "kinetic_energy": "S 86%", "motion": "stretches Ga–S"}, {"frequency_cm-1": 361, "symmetry": "A2", "relative_intensity": null, "raman_active": true, "kinetic_energy": "S 81%, Ga 19%", "motion": "stretches Ga–S"}, {"frequency_cm-1": 362, "symmetry": "B2 (∥ b)", "relative_intensity": 0, "raman_active": true, "kinetic_energy": "S 98%", "motion": "stretches Ga–S"}, {"frequency_cm-1": 365, "symmetry": "A2", "relative_intensity": null, "raman_active": true, "kinetic_energy": "S 85%, Ga 15%", "motion": "stretches Ga–S"}, {"frequency_cm-1": 370, "symmetry": "A1 (∥ c)", "relative_intensity": 60, "raman_active": true, "kinetic_energy": "S 82%, Ga 17%", "motion": "stretches Ga–S"}, {"frequency_cm-1": 373, "symmetry": "B1 (∥ a)", "relative_intensity": 3, "raman_active": true, "kinetic_energy": "S 85%, Ga 15%", "motion": "stretches Ga–S"}]}, "ground_state": {"method": "r²SCAN", "program": "dft", "energy_above_hull_meV_per_atom": 0, "magnetic_order": "none"}, "notes_on_the_results": {"notes": ["The second strongest line, at 306 cm⁻¹, is 83% as strong as the strongest, so a small error could make them change places.", "The Born charges, as means over directions and each element's atoms, are 1.02 for Ag, 2.75 for Ga and −1.88 for S. A line's dipole needn't follow from the mean Born charges, since their principal values run from −2.89 to −1.19 for S."]}, "run_times": {"this_property": ["r²SCAN DFPT Γ-point phonons, permittivity and Born charges with their ground state (16 atoms, 48 k-points, further k-points of its own for the field's response): 1.9 min on 16 vCPUs (AMD EPYC)."]}}